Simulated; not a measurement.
{"property": "structure and energy of a dislocation's core", "host": "Ge", "host_structure": "diamond-cubic", "dislocation": "90° Shockley partial", "burgers_vector": "1/6⟨112⟩, 2.32 Å long", "line": "⟨110⟩", "glide_plane": "{111}", "form": "glide set, with the double-period reconstruction", "series": "The 90° Shockley partial by host and by form, and the dislocations of Ge.", "cell": "A periodic cell of 288 atoms, 8.0 Å long along the line, has two straight dislocations of opposite sign, joined by a ribbon of intrinsic stacking fault. Each lies 20 Å from the nearest other, and the cell was strained to cancel its mean stress, except along the line.", "method": "Plane-wave PAW DFT, at 0 K, with no vibrations or spin–orbit coupling. Every run has a cutoff of 330 eV (the middle of its fade, and below the program's default for many elements), with the DFT code's larger frozen core for Ge, and Gaussian smearing of 0.01 eV. r²SCAN relaxed the structures, at its own lattice. The values in HSE06 and a dielectric-dependent r²SCAN hybrid (5.6% exact exchange, which is 1/ε∞ in r²SCAN) are single points on those. Each supercell's energy follows the DFT code's search for lower electronic states, magnetic ones included. Forces are under 0.005 eV/Å on a 1×1×2 k-mesh that is shifted by a quarter step. The final energies and bands are on Γ-centred meshes, of 1×1×6 in r²SCAN, and 1×1×4 in HSE06 and the dielectric-dependent r²SCAN hybrid.", "search": "Classical potentials, fitted to other crystals of this sort or to this one, relaxed 708 starts from elasticity, some after heating. DFT relaxed 3 of their low or well-known forms. The learned potential PET-MAD then relaxed 320 random leaps from the lowest, and DFT relaxed 1 of its other forms. Only neutral cells of this period were tried.", "definition": "Energies are for each Å of one dislocation, as the mean of the two. The excess is over the same atoms in the perfect crystal, and depends on this cell. The core's energy is that less the array's anisotropic elastic energy and the fault's, such that a lone dipole of width d along x has 2 E_core + 2 K ln(d/b) + γd. So it depends on the choice of b as the core's radius. The excess volume is the cell's over the crystal's for the same atoms, at the crystal's length along the line. Forms are compared by the core's energy, with r²SCAN's elastic and fault energies in every method.", "known_errors": "This kind of calculation missed its check against measurements. Only 4 of 11 HSE06 level depths were within a factor of 1.5 (median error 61%), and those of partials in CdTe, ZnSe and GaN, which charge each other in these cells, were 680–850% too deep. r²SCAN matched 9 of 11 imaged forms, no better than guessing, missing AlN's edge and GaN's mixed core. Two spacings in CdTe were 1% and 11% too wide. Energies and bond lengths are unchecked. For the lowest forms of 12 partials and Lomer dislocations, a cell with 1.8 times the atoms changed the core's energy by 0.005 eV/Å (2%) on average, and the array's HSE06 gap by 0.05 eV (5%). Split and metallic cores can change several times as much. In 19 random cases, twice as many leaps from another seed found a lower form twice, by up to 0.015 eV/Å (4%), and once missed the first search's, by 0.07 eV/Å (12%). In 58 tests of r²SCAN, PBEsol and RPBE on small cells, these settings gave forces within 0.5% of those at 600 eV with the default cores.", "excess_energy_eV_per_ang": {"r²SCAN": 0.482, "HSE06": 0.484, "dielectric-dependent r²SCAN hybrid": 0.492}, "agreement": "They span 0.010 eV/Å, or 2% of their mean size.", "in_r²SCAN": {"core_energy_eV_per_ang": 0.058, "elastic_energy_eV_per_ang": 0.374, "prefactor_K_eV_per_ang": 0.182, "fault_energy_mJ_per_m2": 76, "excess_volume_ang3_per_ang": 0.9, "crystal": {"lattice_ang": {"a": 5.678}, "stiffness_GPa": {"C11": 126, "C12": 44, "C44": 67}}}, "forms": {"energy_over_r²SCAN's_lowest_form_eV_per_ang": {"glide set, with the double-period reconstruction": {"r²SCAN": 0.0, "HSE06": 0.0, "dielectric-dependent r²SCAN hybrid": 0.0}, "glide set, with the single-period reconstruction": {"r²SCAN": 0.047, "HSE06": 0.05, "dielectric-dependent r²SCAN hybrid": 0.048}}, "agreement": "No method puts another form more than 0.005 eV/Å below r²SCAN's lowest.", "starts_that_gave_no_form_of_their_own": {"glide set, unreconstructed": "It became like the form: glide set, with the single-period reconstruction."}}, "Kohn_Sham_levels": {"about": "In eV above the perfect crystal's valence edge, as the potential at the atoms farthest from the cores places it, and at the mesh's k-points. Each lowest_empty_level includes any fall that r²SCAN finds on a mesh with 3×3 points across the line, which catches valleys away from Γ. They include the shifts from the array's strain and its fault. Where has_gap is false, bands overlap or are partly filled. bands has up to four filled and four empty ones that reach into the gap (in a magnetic cell each is one spin's), each as its lowest and highest level, its filling, and at its end nearest mid-gap its shares within 2.3 bonds of each core (where an even spread gives 0.11).", "r²SCAN": {"crystal's_gap": 0.34, "highest_filled_level": 0.02, "lowest_empty_level": 0.24, "has_gap": true}, "HSE06": {"crystal's_gap": 0.77, "highest_filled_level": 0.04, "lowest_empty_level": 0.6, "has_gap": true, "bands": [[0.6, 1.16, 0.0, 0.17, 0.17]]}, "dielectric-dependent r²SCAN hybrid": {"crystal's_gap": 0.59, "highest_filled_level": 0.03, "lowest_empty_level": 0.46, "has_gap": true}}, "structure_in_r²SCAN": {"about": "z is along the line, and y normal to {111}. The atoms nearest to a core are given as element, x, y and z in Å from its middle, and Löwdin charge in e (less the cell's mean). Atoms count as bonded within 1.2 times the crystal's bond.", "cell_ang": [[19.68, -19.74, 0.01], [22.0, 19.74, -0.03], [0.0, 0.0, 8.03]], "one of the two cores": {"period_ang": 8.03, "in_8.03_ang_of_line": {"rings_of_3_4_5_or_7_atoms": {"5": 4, "7": 8}, "atoms_without_their_four_usual_neighbours": {}}, "shortest_and_longest_bonds_ang": {"Ge–Ge": [2.4, 2.58]}, "least_and_greatest_bond_angle_deg": [94, 134], "least_and_greatest_Voronoi_volume_percent_over_the_crystal's": [-5.8, 7.2], "atoms": ["Ge -0.63 0.34 2.43 0.00", "Ge -0.49 -0.66 4.74 0.00", "Ge 0.88 0.38 6.45 -0.01", "Ge 0.75 -0.65 0.70 0.00", "Ge -0.02 2.75 2.13 0.00", "Ge 0.26 2.79 6.16 0.00", "Ge -2.81 -0.66 5.77 -0.02", "Ge -2.92 -0.46 1.98 0.00", "Ge 0.19 -3.00 0.17 -0.02", "Ge 0.07 -3.02 4.20 -0.01", "Ge 3.06 -0.64 1.74 -0.02", "Ge 3.16 -0.46 5.97 0.00", "Ge -1.12 3.56 4.17 0.00", "Ge -1.11 3.57 0.06 0.01", "Ge -3.78 0.33 7.87 0.01", "Ge 4.03 0.34 3.85 0.01", "Ge 1.22 -3.86 6.16 0.00", "Ge 1.22 -3.87 2.18 0.01", "Ge -4.07 0.37 3.96 -0.01", "Ge 2.44 3.52 2.02 0.00", "Ge -2.12 -3.76 0.04 0.01", "Ge -3.18 -2.92 2.06 -0.01", "Ge 4.31 0.37 7.94 -0.01", "Ge -3.25 -3.03 6.03 -0.01", "Ge -2.16 -3.91 4.04 0.00", "Ge 2.58 3.65 6.04 0.01", "Ge -3.52 2.80 8.01 0.00", "Ge 3.44 -2.93 6.05 -0.01", "Ge -3.57 2.80 4.06 0.00", "Ge 3.49 -3.03 2.03 -0.01"]}}, "run_times": ["r²SCAN relaxations of a clean dipole's atoms and cell, in the DFT code, 3 runs (288 atoms): 356 to 455 s each on 16 vCPUs (AMD EPYC).", "r²SCAN band edges of a clean dipole, in the DFT code, 2 runs (288 atoms): 30 to 40 s each on 16 vCPUs (AMD EPYC).", "r²SCAN band edges of a clean dipole, in the DFT code (288 atoms): 19 s on one H200.", "r²SCAN single point of a clean dipole, with a search for lower electronic states, in the DFT code (288 atoms): 286 s on 16 vCPUs (AMD EPYC).", "HSE06 single point of a clean dipole, with a search for lower electronic states, in the DFT code (288 atoms): 26 s on one H100.", "dielectric-dependent r²SCAN hybrid single point of a clean dipole, with a search for lower electronic states, in the DFT code (288 atoms): 33 s on one H200.", "r²SCAN relaxations of the stacking fault alone, in the DFT code (12 atoms): 44 s on 8 vCPUs (AMD EPYC).", "a search for other forms of the cores, with the learned potential PET-MAD, 2 runs (288 atoms): 503 to 562 s each on 16 vCPUs (AMD EPYC).", "r²SCAN single point of the perfect supercell, with a search for lower electronic states, in the DFT code (288 atoms): 203 s on 16 vCPUs (AMD EPYC).", "HSE06 single point of the perfect supercell, with a search for lower electronic states, in the DFT code (288 atoms): 20 s on one H100.", "dielectric-dependent r²SCAN hybrid single point of the perfect supercell, with a search for lower electronic states, in the DFT code (288 atoms): 26 s on one H100."]}